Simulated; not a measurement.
{"material": "amorphous Mg₆₄Si₃₆ oxide", "family": "silicate, aluminate and oxynitride glasses", "design": {"Al": 0, "Mg": 64, "Sr": 0, "La": 0, "Y": 0, "Sc": 0, "Ta": 0, "Ti": 0, "nitrogen": 0}, "nominal_atomic_percent": {"Mg": 27.12, "Si": 15.25, "O": 57.63}, "method": "One small cell of this glass, which a learned potential quenched from the melt. r²SCAN in the DFT code relaxed the atoms without spin, in a cell whose volume the potential had set, and HSE06 was run on the result. A gap lies between a cell's highest filled and lowest empty levels at Γ, so tail and defect states count. The formation energy is from the elements' crystals and O₂ and N₂ molecules, with no correction. The quench is many orders of magnitude faster than any real melt's, and the glass has no hydrogen or pores, so a deposited film may be denser or lighter. This composition may crystallise or unmix when it is really melted.", "check_against_measurements": "None of these values has been checked against measurements.", "atoms_in_the_cell": {"Mg": 21, "O": 45, "Si": 12}, "shows_crystalline_order": false, "formation_energy_ev_per_atom": -2.928, "r2scan_gap_ev": 4.33, "hse06_gap_ev": 5.421, "relaxation": {"converged": true, "steps": 4, "energy_change_ev": -0.047, "largest_force_left_ev_per_angstrom": 0.047}, "structure_from_the_learned_potential": {"cubic_cell_side_angstrom": 9.809, "positions_angstrom": {"Mg": [[2.763, 6.542, 3.977], [7.963, 6.231, 6.124], [8.902, 8.919, 5.048], [9.75, 3.687, 1.462], [3.725, 9.297, 8.069], [1.14, 2.04, 4.542], [7.655, 9.492, 1.077], [3.716, 1.124, 2.638], [9.776, 8.158, 8.714], [7.571, 6.256, 1.389], [0.574, 9.234, 2.762], [5.831, 0.862, 5.29], [2.234, 1.928, 7.841], [5.847, 5.255, 4.17], [3.71, 6.363, 6.619], [0.951, 4.621, 6.272], [4.826, 6.097, 1.258], [6.379, 3.344, 1.28], [7.76, 2.104, 8.857], [2.445, 7.705, 1.211], [5.807, 3.571, 7.213]], "O": [[7.473, 2.145, 4.273], [3.878, 4.931, 4.805], [9.638, 3.067, 5.553], [3.019, 5.935, 0.493], [4.406, 7.496, 8.175], [7.516, 0.062, 8.813], [4.535, 2.46, 1.456], [8.321, 3.927, 9.777], [8.51, 9.753, 3.206], [7.014, 7.618, 7.497], [8.969, 6.602, 9.638], [4.008, 7.456, 2.527], [2.643, 7.712, 5.572], [1.148, 7.312, 2.76], [1.158, 5.39, 4.438], [2.395, 0.24, 6.831], [9.631, 9.313, 0.766], [9.164, 5.22, 7.414], [6.119, 5.007, 2.24], [3.262, 3.588, 9.092], [6.527, 8.055, 1.944], [7.515, 1.725, 1.566], [2.364, 3.153, 6.243], [5.546, 5.486, 7.169], [5.083, 9.737, 3.578], [0.926, 1.58, 9.326], [5.365, 0.013, 7.117], [0.258, 8.401, 6.76], [9.781, 2.25, 2.825], [3.686, 1.127, 9.081], [6.182, 6.218, 9.68], [0.989, 9.733, 4.662], [7.479, 2.611, 6.973], [4.945, 2.673, 5.673], [9.146, 5.35, 2.393], [2.964, 2.429, 3.885], [1.901, 8.715, 9.326], [8.879, 7.027, 4.506], [2.135, 0.172, 1.733], [0.879, 4.569, 9.62], [5.772, 7.209, 4.435], [7.55, 9.742, 6.027], [5.814, 2.859, 9.111], [2.252, 5.545, 7.657], [7.355, 4.565, 5.247]], "Si": [[5.795, 6.704, 8.221], [1.254, 0.23, 0.313], [9.198, 5.122, 9.022], [8.045, 3.117, 5.544], [2.411, 4.996, 9.149], [6.858, 9.319, 7.406], [0.102, 6.224, 3.526], [5.421, 8.167, 3.183], [8.322, 1.539, 2.987], [4.327, 2.447, 9.68], [3.554, 3.314, 5.121], [1.617, 8.922, 5.994]]}}, "structure_relaxed_by_dft": {"cubic_cell_side_angstrom": 9.809, "positions_angstrom": {"Mg": [[2.756, 6.546, 3.972], [7.898, 6.253, 6.099], [8.927, 8.934, 5.069], [9.742, 3.712, 1.473], [3.733, 9.282, 8.074], [1.129, 2.042, 4.551], [7.679, 9.495, 1.08], [3.712, 1.127, 2.657], [0.014, 8.133, 8.706], [7.561, 6.241, 1.39], [0.577, 9.247, 2.758], [5.825, 0.846, 5.309], [2.242, 1.914, 7.843], [5.831, 5.247, 4.164], [3.719, 6.368, 6.608], [0.938, 4.629, 6.257], [4.821, 6.058, 1.241], [6.355, 3.33, 1.306], [7.746, 2.125, 8.835], [2.452, 7.68, 1.215], [5.769, 3.569, 7.224]], "O": [[7.46, 2.144, 4.282], [3.874, 4.934, 4.829], [9.624, 3.064, 5.558], [3.017, 5.904, 0.49], [4.401, 7.479, 8.173], [7.518, 0.092, 8.82], [4.525, 2.451, 1.462], [8.314, 3.936, 9.764], [8.515, 9.767, 3.214], [7.017, 7.632, 7.519], [8.963, 6.598, 9.637], [4.035, 7.435, 2.509], [2.658, 7.717, 5.559], [1.149, 7.321, 2.767], [1.153, 5.383, 4.423], [2.425, 0.245, 6.824], [9.658, 9.307, 0.774], [9.149, 5.233, 7.396], [6.109, 4.994, 2.245], [3.259, 3.57, 9.06], [6.557, 8.057, 1.952], [7.5, 1.722, 1.586], [2.339, 3.152, 6.245], [5.578, 5.495, 7.146], [5.082, 9.726, 3.579], [0.941, 1.553, 9.309], [5.37, 0.022, 7.134], [0.295, 8.407, 6.764], [9.767, 2.27, 2.834], [3.683, 1.109, 9.098], [6.185, 6.198, 9.677], [0.997, 9.738, 4.663], [7.448, 2.633, 6.961], [4.915, 2.661, 5.685], [9.133, 5.368, 2.4], [2.951, 2.447, 3.883], [1.931, 8.709, 9.337], [8.888, 7.047, 4.511], [2.147, 0.188, 1.746], [0.87, 4.564, 9.598], [5.793, 7.198, 4.431], [7.561, 9.75, 6.036], [5.796, 2.873, 9.124], [2.255, 5.544, 7.64], [7.361, 4.58, 5.207]], "Si": [[5.8, 6.697, 8.221], [1.282, 0.22, 0.318], [9.184, 5.128, 9.003], [8.031, 3.137, 5.537], [2.407, 4.98, 9.129], [6.864, 9.332, 7.421], [0.098, 6.233, 3.533], [5.439, 8.161, 3.183], [8.315, 1.548, 2.999], [4.318, 2.432, 9.682], [3.535, 3.316, 5.132], [1.646, 8.932, 5.986]]}}, "run_times": ["a learned potential's quench at 7 K/ps in LAMMPS, 4 melts to a run, 4 runs (399 to 401 atoms): 5,017 to 5,104 s each on 4 vCPUs (AMD EPYC).", "a learned potential's quench of 6 small cells in LAMMPS (80 atoms): 193 s on 4 vCPUs (AMD EPYC).", "r²SCAN relaxation, 6 runs (78 to 80 atoms): 12 to 76 s each on 16 vCPUs (AMD EPYC, Intel Xeon).", "r²SCAN single point, 6 runs (78 to 80 atoms): 5 to 23 s each on 16 vCPUs (AMD EPYC, Intel Xeon).", "HSE06 single point, 6 runs (78 to 80 atoms): 12 to 49 s each on 16 vCPUs (AMD EPYC, Intel Xeon)."]}